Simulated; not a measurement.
{"formula": "NaYSiS4", "space_group": "P2_1", "property": "effective masses", "method": {"name": "r²SCAN without spin–orbit coupling or phonons, as the bare bands' conductivity masses, averaged over each edge's carriers at 300 K", "program": "The DFT code and BoltzTraP2 26.3.1", "known_error": "In our tests against HSE06 with spin–orbit coupling, r²SCAN's mean masses were 8% off for the electrons of 12 semiconductors and 13% off for the holes of nine, which were mostly too light."}, "notes": ["A carrier's mass is the harmonic mean over directions.", "The distance to the next band is the least at one k-point, among the states within 0.1 eV of the edge.", "Coordinates of k are in the reciprocal axes of the conventional cell.", "The remaining notes are on the crystal's structure and ground state.", "The gap in r²SCAN is typically 20 to 30% too narrow, by our tests."], "structure": {"cell": {"a": 6.387, "b": 6.608, "c": 7.822, "beta": 106.34}, "sites": [["Na", "2a", 0.2365, 0, 0.4375], ["Y", "2a", 0.2742, 0.9744, 0.9472], ["Si", "2a", 0.268, 0.4375, 0.1875], ["S", "2a", 0.0642, 0.4219, 0.3548], ["S", "2a", 0.0794, 0.3846, 0.9203], ["S", "2a", 0.466, 0.7023, 0.2225], ["S", "2a", 0.4882, 0.7085, 0.7579]], "relaxed_in": "r²SCAN", "starting_structure": "a guess, made by putting other elements into another crystal's structure, and relaxing or resizing it with learned potentials"}, "values": {"electron_mass_mₑ": 1.6, "electron_masses_by_direction_mₑ": {"along b": 0.99, "at 10° from a": 1.3, "at 10° from the normal to the ab plane": 6.2}, "electron_density_of_states_mass_mₑ": 2.2, "effective_density_of_conduction_states_at_300_K_per_cm3": 8e+19, "conduction_bottom_at": "zone-boundary point k = (0.5, 0, 0)", "distance_to_the_next_conduction_band_eV": 0.33, "hole_mass_mₑ": 1.9, "hole_masses_by_direction_mₑ": {"along b": 1.2, "at 11° from [10−1]": 1.5, "along [101]": 12}, "hole_density_of_states_mass_mₑ": 3.4, "effective_density_of_valence_states_at_300_K_per_cm3": 1.6e+20, "valence_top_at": "zone-boundary point k = (0.5, 0, −0.5)", "distance_to_the_next_valence_band_eV": 0.04}, "ground_state": {"method": "r²SCAN", "program": "dft", "energy_above_hull_meV_per_atom": 0, "magnetic_order": "none"}, "run_times": {"this_property": ["r²SCAN single point with band energies, 5 runs (14 atoms, 30 k-points): from 11 s (bands at 53 k-points) to 23 s (bands at 320 k-points) on 16 vCPUs (AMD EPYC), summing to 81 s.", "r²SCAN single point with band energies (14 atoms, 30 k-points, bands at 1 k-point): 7 s on 4 vCPUs (AMD EPYC).", "BoltzTraP2, band interpolation and Boltzmann transport (14 atoms, 6 bands, 557 irreducible k-points): 6 s on 4 vCPUs (Intel Xeon).", "Together these used 22 vCPU-minutes."]}}